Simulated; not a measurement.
{"series": "Single impacts of Xe at 6.8 eV on bare Pt(111), aimed at point 24 of an evenly scattered sequence", "what_changes": "the angle from the normal", "about": "These values are gathered from the members' own records, and the series may have further members that aren't given here. A pair of members is compared in the methods that have both. The methods disagree on it if two put it in opposite orders, each by more than any stated margin, and it's otherwise too close to tell if one is within that margin. Signs are counted likewise. A percentage is null where the mean size is within the margin. Agreement between methods doesn't show that they're right.", "quantities": [{"quantity": "the share of its energy that the projectile takes away, in %", "methods_and_checks": ["Each value is from one trajectory of a neutral atom into a slab at rest, by Born–Oppenheimer dynamics in VASP in the functional that is named. In r²SCAN this method passed our check against measured scattering and trapping of noble gases on Pt and W, which doesn't test damage or sputtering. The periodic cells are small, which can change what leaves and the damage. Such cells were tested against much larger ones with Ar, on a learned potential. Where either cell lost an atom off its top, both lost as many in about 70%. The counts of broken bonds differed by 28% of their mean. Bonds are judged by distance."], "members": [{"member": "30°", "note": "In r²SCAN: The Xe is reflected, and keeps 2.20 eV (32.4% of its energy). Nothing else leaves within 372 fs. No bond is left broken or new.", "r²SCAN": 32.4}, {"member": "45°", "note": "In r²SCAN: The Xe is reflected, and keeps 3.54 eV (52.1% of its energy). Nothing else leaves within 379 fs. No bond is left broken or new.", "r²SCAN": 52.1}]}, {"quantity": "the projectile's greatest depth beneath the host's highest atom, in Å", "methods_and_checks": ["Each value is from one trajectory of a neutral atom into a slab at rest, by Born–Oppenheimer dynamics in VASP in the functional that is named. In r²SCAN this method passed our check against measured scattering and trapping of noble gases on Pt and W, which doesn't test damage or sputtering."], "members": [{"member": "30°", "r²SCAN": -1.66}, {"member": "45°", "r²SCAN": -1.82}]}, {"quantity": "the greatest kinetic energy of any of the slab's atoms, in eV", "methods_and_checks": ["Each value is from one trajectory of a neutral atom into a slab at rest, by Born–Oppenheimer dynamics in VASP in the functional that is named. In r²SCAN this method passed our check against measured scattering and trapping of noble gases on Pt and W, which doesn't test damage or sputtering."], "members": [{"member": "30°", "r²SCAN": 1.86}, {"member": "45°", "r²SCAN": 1.46}]}, {"quantity": "the potential energy at the step with the greatest force on the projectile, in eV", "methods_and_checks": ["Single points in VASP on structures from one r²SCAN trajectory for each member, counted from the slab at rest and the projectile far away. All the methods share those structures, and what an impact leaves is partly chance, so their agreement doesn't make a jump between members a trend. No such energy has been checked against a measurement."], "members": [{"member": "30°", "r²SCAN": 3.65, "r²SCAN+rVV10": 3.29, "PBEsol": 2.94, "RPBE": 4.61}, {"member": "45°", "r²SCAN": 2.86, "r²SCAN+rVV10": 2.48, "PBEsol": 2.21, "RPBE": 3.71}], "agreement": {"margin": 0.2, "all methods": {"on_each_member's_sign": {"agree": 2, "disagree": 0}, "on_each_pair's_order": {"agree": 1, "disagree": 0}}, "r²SCAN+rVV10 against r²SCAN": {"on_each_member's_sign": {"agree": 2, "disagree": 0}, "on_each_pair's_order": {"agree": 1, "disagree": 0}, "mean_difference": -0.37, "mean_absolute_difference_as_percent_of_the_mean_size": 11.4, "mean_absolute_difference_in_changes_between_members_as_percent_of_their_mean_size": 2.5}, "PBEsol against r²SCAN": {"on_each_member's_sign": {"agree": 2, "disagree": 0}, "on_each_pair's_order": {"agree": 1, "disagree": 0}, "mean_difference": -0.68, "mean_absolute_difference_as_percent_of_the_mean_size": 20.9, "mean_absolute_difference_in_changes_between_members_as_percent_of_their_mean_size": 7.6}, "RPBE against r²SCAN": {"on_each_member's_sign": {"agree": 2, "disagree": 0}, "on_each_pair's_order": {"agree": 1, "disagree": 0}, "mean_difference": 0.905, "mean_absolute_difference_as_percent_of_the_mean_size": 27.8, "mean_absolute_difference_in_changes_between_members_as_percent_of_their_mean_size": 13.9}}}]}